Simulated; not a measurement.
{"subject": "Segregation of Hf to the Σ11 (332)[1-10] symmetric tilt boundary of Mo (bcc)", "series": ["Guests at the Σ11 (332)[1-10] symmetric tilt boundary of Mo (bcc), in which the guest changes", "Hf at the grain boundaries of Mo (bcc), in which the boundary changes", "Hf at the Σ11 (332)[1-10] symmetric tilt boundary of bcc metals, in which the host changes"], "method": "Plane-wave PAW r²SCAN, at a cutoff of 450 eV, with no spin–orbit coupling, zero-point energy or entropy. The periodic cell has 152 sites and one guest for every 0.93 nm² of the boundary, 10.3 Å from its images. Its size is fixed, and its second boundary, whose atoms are held, is 13.0 Å away. The learned potential PET-MAD proposed forms at the boundary from 21 starts. r²SCAN relaxed 6 of those forms, mostly the likeliest to be lowest. The perfect crystal, in a cell of 128 sites, was searched likewise. The starts had the guest both on sites and in holes, and an atom that it replaces goes to the perfect crystal. A guest beside a vacancy wasn't tried, and a large one may lie lower there. Relaxations ran to 0.015 eV/Å, looser than the program's default, on 4 k-points with a Gaussian smearing of 0.25 eV. Each energy is a single point on 24 k-points, at a smearing of 0.15 eV, with a search for lower electronic states, extrapolated to no smearing. In those the program solves a few k-points and interpolates to the rest, which isn't its default, and the search's trials take a coarser mesh. The other cells' meshes are about as dense. The other methods are such single points on r²SCAN's lowest structures, scaled to their own volume of Mo: PBEsol (300 eV, lengths × 0.9932) and RPBE (300 eV, lengths × 1.008). Neighbours are an element's atoms up to 1.25 times as far as its nearest. A segregation energy is a form's energy less that of the guest's lowest form in the perfect crystal, so a negative one means that the boundary binds it. Whether the guest would dissolve or precipitate isn't tested.", "known_errors": "In our tests on 14 cases in metals, twice the area moved the lowest segregation energy by 0.04 eV on average (6% of the mean size, and at most 0.20 eV), and the change in the work of separation by 0.05 eV on average (5% of the mean size, and at most 0.39 eV). Harder searches on other potentials found a form over 0.05 eV lower, in the bulk or at the boundary, in none of 40 random cases, and on the faces in 1 of 40.", "lab_check": "This sort missed its lab check, of segregation energies in metals. Differences between guests' enthalpies in one metal were off by 0.43 eV, or 139% of their measured size. The median of three of our higher-energy boundaries stood for a polycrystal. Ours is the lowest site's energy at 0 K, while a measurement is made hot, and averages over many sites.", "clean_boundary": {"method": "r²SCAN", "crystal": "bcc", "sigma": 11, "disorientation_deg": 50.48, "energy_J_m2": 1.934, "excess_volume_A": 0.22, "work_of_separation_J_m2": 4.58, "roomiest_hole_radius_A": 2.0, "roomiest_hole_radius_in_the_bulk_A": 1.76, "repeat_in_coincidence_cells": 1, "found_by": "A search of 5,443 trials on interatomic potentials, ranked by the learned PET-MAD, varied the grains' slide, the boundary's number of atoms and its repeat, at the crystal's composition. r²SCAN relaxed the lowest candidates, and this is the lowest of those that ended soundly, or the simplest that ties with it. Another form lies within 3% of its energy."}, "in_the_perfect_crystal": [{"form": "in place of Mo", "r²SCAN": {"site_without_the_guest": {"neighbours": "14 Mo at a mean 2.91 Å", "Voronoi_volume_A3": 15.6}, "guest_to_neighbours_A": {"Mo": [2.78, 2.78, 2.78, 2.78, 2.78, 2.78, 2.78, 2.78, 3.16, 3.16, 3.16, 3.16, 3.16, 3.16]}, "guest_Voronoi_volume_A3": 16.3, "largest_move_of_the_host_A": 0.05, "guest_Bader_charge_e": 1.18}}], "at_the_boundary": [{"form": "in place of Mo, 1.0 Å from the plane (the roomiest site)", "such_places_per_nm2": 8.59, "r²SCAN": {"site_without_the_guest": {"neighbours": "13 Mo at a mean 2.99 Å", "Voronoi_volume_A3": 17.8}, "guest_to_neighbours_A": {"Mo": [2.78, 2.78, 2.91, 2.91, 2.95, 2.96, 2.97, 3.08, 3.16, 3.19, 3.2, 3.36, 3.43, 3.44]}, "guest_Voronoi_volume_A3": 18.9, "largest_move_of_the_host_A": 0.16, "guest_Bader_charge_e": 1.28, "segregation_energy_eV": -0.61}}, {"form": "in place of Mo, 2.5 Å from the plane", "such_places_per_nm2": 8.59, "r²SCAN": {"site_without_the_guest": {"neighbours": "13 Mo at a mean 2.91 Å", "Voronoi_volume_A3": 16.5}, "guest_off_that_site_A": 0.35, "guest_to_neighbours_A": {"Mo": [2.77, 2.77, 2.84, 2.91, 2.91, 2.92, 2.93, 3.04, 3.08, 3.27, 3.29, 3.32, 3.32, 3.37]}, "guest_Voronoi_volume_A3": 18.6, "largest_move_of_the_host_A": 0.62, "guest_Bader_charge_e": 1.27, "segregation_energy_eV": -0.18}}, {"form": "in place of Mo, 3.8 Å from the plane", "such_places_per_nm2": 8.59, "r²SCAN": {"site_without_the_guest": {"neighbours": "14 Mo at a mean 2.91 Å", "Voronoi_volume_A3": 15.8}, "guest_to_neighbours_A": {"Mo": [2.76, 2.76, 2.77, 2.79, 2.79, 2.8, 2.83, 2.97, 3.07, 3.07, 3.16, 3.18, 3.19, 3.19]}, "guest_Voronoi_volume_A3": 16.7, "largest_move_of_the_host_A": 0.15, "guest_Bader_charge_e": 1.2, "segregation_energy_eV": 0.04}}, {"form": "in place of Mo, 3.1 Å from the plane (the tightest site)", "such_places_per_nm2": 8.59, "r²SCAN": {"site_without_the_guest": {"neighbours": "12 Mo at a mean 2.85 Å", "Voronoi_volume_A3": 15.3}, "guest_to_neighbours_A": {"Mo": [2.63, 2.74, 2.76, 2.77, 2.77, 2.79, 2.79, 2.79, 3.14, 3.14, 3.15, 3.15, 3.24, 3.24]}, "guest_Voronoi_volume_A3": 16.1, "largest_move_of_the_host_A": 0.1, "guest_Bader_charge_e": 1.16, "segregation_energy_eV": 0.24}}, {"form": "in place of Mo, 1.9 Å from the plane", "such_places_per_nm2": 8.59, "r²SCAN": {"site_without_the_guest": {"neighbours": "12 Mo at a mean 2.83 Å", "Voronoi_volume_A3": 15.5}, "guest_to_neighbours_A": {"Mo": [2.62, 2.72, 2.77, 2.77, 2.77, 2.77, 2.82, 2.82, 3.11, 3.14, 3.14, 3.15]}, "guest_Voronoi_volume_A3": 16.2, "largest_move_of_the_host_A": 0.47, "guest_Bader_charge_e": 1.14, "segregation_energy_eV": 0.48}}, {"form": "in place of Mo, 0.7 Å from the plane", "such_places_per_nm2": 8.59, "r²SCAN": {"site_without_the_guest": {"neighbours": "12 Mo at a mean 2.84 Å", "Voronoi_volume_A3": 15.6}, "guest_to_neighbours_A": {"Mo": [2.6, 2.67, 2.71, 2.79, 2.8, 2.91, 2.92, 3.02, 3.03, 3.05, 3.06, 3.17]}, "guest_Voronoi_volume_A3": 16.8, "largest_move_of_the_host_A": 0.15, "guest_Bader_charge_e": 1.0, "segregation_energy_eV": 0.79}}], "lowest_form": {"segregation_energy_eV": {"r²SCAN": -0.61, "PBEsol": -0.57, "RPBE": -0.59}, "agreement": "The methods agree on the sign. In r²SCAN, PBEsol and RPBE the boundary binds the guest. They span 0.04 eV, or 7% of the largest."}, "cohesion": {"method": "The cell is parted at the weakest cut that was found for the clean boundary (others may be as weak) by 13 Å of vacuum, with a dipole correction, and relaxed. The change in the work of separation is the guest's energy on the faces less that in its lowest form at the boundary (Rice and Wang's measure), so a positive one strengthens it and a negative one embrittles it. This is ideal brittle parting, with no plasticity, and it matters only as far as the guest gathers there. r²SCAN relaxed 3 of the potential's forms on the faces. Some places that would also draw an added Mo atom out of the perfect crystal aren't counted for an added guest.", "lab_check": "This sort passed its lab check, of the sign of a guest's effect on cohesion in metals. Most of those measurements are loose, and the size of the change is unchecked.", "with_the_guest_in_its_lowest_form_on_or_just_under_either_face": {"form": "in place of Mo, 0.3 Å beyond the outermost plane of a face", "r²SCAN": {"site_without_the_guest": {"neighbours": "7 Mo at a mean 2.78 Å"}, "guest_to_neighbours_A": {"Mo": [2.74, 2.77, 2.82, 2.82, 3.07, 3.07, 3.17]}, "largest_move_of_the_host_A": 0.08, "guest_Bader_charge_e": 0.93, "change_in_work_function_eV": -0.2, "segregation_energy_eV": -0.69}, "change_in_work_of_separation_eV_per_guest": {"r²SCAN": -0.09, "PBEsol": -0.21, "RPBE": -0.08}, "at_this_coverage": {"r²SCAN": {"J_m2": -0.02, "percent_of_the_clean_work": -0.3}}, "agreement": "The methods agree on the sign. In r²SCAN, PBEsol and RPBE it lowers the work of separation of the boundary. They span 0.13 eV, or 62% of the largest."}, "with_the_guest_left_where_that_cut_finds_it": {"form": "in place of Mo, 0.3 Å beneath the outermost plane of a face", "r²SCAN": {"site_without_the_guest": {"neighbours": "9 Mo at a mean 2.80 Å"}, "guest_to_neighbours_A": {"Mo": [2.8, 2.8, 2.83, 2.84, 2.85, 2.85, 3.11, 3.2, 3.2]}, "largest_move_of_the_host_A": 0.2, "guest_Bader_charge_e": 0.96, "change_in_work_function_eV": -0.1, "segregation_energy_eV": -0.43}, "change_in_work_of_separation_eV_per_guest": {"r²SCAN": 0.17, "PBEsol": 0.08, "RPBE": 0.17}, "at_this_coverage": {"r²SCAN": {"J_m2": 0.03, "percent_of_the_clean_work": 0.6}}, "agreement": "The methods agree on the sign. In r²SCAN, PBEsol and RPBE it raises the work of this parting, which isn't the easiest. They span 0.09 eV, or 53% of the largest."}}, "structure": {"about": "The lowest form at the boundary, relaxed in r²SCAN, in Å, from the guest outwards. The boundary is normal to z.", "cell": [[8.912, 5.225, 0.0], [-8.912, 5.225, 0.0], [0.0, 0.0, 25.967]], "atoms": "Hf 0.00 0.00 0.00; Mo 2.37 -1.45 0.02; Mo -2.37 -1.46 0.02; Mo 2.26 1.28 1.31; Mo -2.26 1.28 1.32; Mo -2.26 1.45 -1.22; Mo 2.27 1.45 -1.22; Mo 0.00 -2.39 -1.76; Mo 0.00 -2.58 1.69; Mo 0.00 0.51 -3.11; Mo 0.00 0.33 3.17; Mo 0.00 2.71 1.71; Mo 0.00 2.86 -1.77; Mo -2.21 -0.91 -2.47; Mo 2.21 -0.91 -2.47; Mo 2.20 -1.09 2.53; Mo -2.21 -1.09 2.53; Mo -2.21 3.83 0.03; Mo 2.22 3.83 0.03; Mo -4.49 0.02 -0.29; Mo 4.49 0.02 -0.30; Mo -2.23 -3.80 -1.22; Mo 2.23 -3.79 -1.22; Mo 2.23 1.76 3.84; Mo -2.23 1.76 3.84; Mo -2.22 1.94 -3.83; Mo 2.23 1.94 -3.83; Mo 0.00 -1.86 -4.47; Mo 0.00 -2.06 4.48; Mo 0.00 5.22 -0.25; Mo -4.48 -2.36 -1.80; Mo 4.48 -2.36 -1.80; Mo 4.47 -2.56 1.69; Mo -4.47 -2.56 1.69; Mo 4.45 0.31 3.14; Mo -4.46 0.31 3.14; Mo -4.46 0.50 -3.13; Mo 4.47 0.50 -3.13; Mo 0.00 3.17 4.48; Mo -2.23 -3.29 -3.83; Mo 2.23 -3.29 -3.82; Mo 0.00 3.36 -4.47; Mo -2.23 -0.43 -5.14; Mo 2.23 -0.43 -5.14; Mo 2.23 -3.46 3.83; Mo -2.23 -3.46 3.83; Mo 0.00 -4.71 -3.11; Mo -2.23 -0.63 5.17; Mo 2.23 -0.63 5.18; Mo 0.00 -4.90 3.14; Mo 0.00 0.79 5.82; Mo 0.00 1.00 -5.81; Mo -4.46 -1.86 -4.47; Mo 4.46 -1.86 -4.47; Mo 4.45 -2.06 4.47; Mo -4.46 -2.06 4.47; Mo 6.69 1.25 1.33; Mo -6.69 1.25 1.33; Mo 0.00 -4.22 -5.82; Mo -6.69 -0.90 -2.48; Mo 6.70 -0.90 -2.48; Mo 2.23 2.22 6.50; Mo -2.23 2.22 6.50; Mo 6.68 -1.09 2.55; Mo -6.68 -1.09 2.55; Mo 2.23 2.42 -6.49; Mo -2.23 2.42 -6.49; Mo 0.00 -1.37 -7.17; Mo 0.00 -4.43 5.83; Mo 0.00 -1.58 7.18; Mo 4.45 0.79 5.83; Mo -4.46 0.79 5.83; Mo 4.45 0.99 -5.82; Mo -4.46 1.00 -5.82; Mo 2.23 -2.80 -6.49; Mo -2.23 -2.80 -6.49; Mo 2.22 -3.01 6.50; Mo -2.23 -3.00 6.51; Mo 0.00 3.64 7.18; Mo 2.22 0.06 -7.81; Mo -2.23 0.06 -7.81; Mo 0.00 3.85 -7.17; Mo 2.22 -0.16 7.85; Mo -2.23 -0.16 7.85; Mo -6.69 -0.43 -5.15; Mo 6.69 -0.43 -5.15; Mo 6.68 -0.63 5.18; Mo -6.69 -0.63 5.18; Mo 4.46 -1.37 -7.17; Mo -4.46 -1.37 -7.17; Mo 4.45 -1.58 7.18; Mo -4.46 -1.58 7.18; Mo 0.00 1.27 8.53; Mo 0.00 1.49 -8.52; Mo 0.00 -3.74 -8.52; Mo 0.00 -3.96 8.53; Mo 4.45 1.27 8.52; Mo -4.46 1.27 8.52; Mo 2.23 -2.32 -9.16; Mo -2.23 -2.32 -9.16; Mo 4.45 1.49 -8.53; Mo -4.46 1.49 -8.52; Mo 2.22 -2.54 9.17; Mo -2.23 -2.54 9.17; Mo 2.22 2.69 9.17; Mo -2.23 2.69 9.17; Mo 2.23 2.90 -9.16; Mo -2.23 2.90 -9.16; Mo 0.00 -0.88 -9.85; Mo 0.00 -1.11 9.88; Mo 6.68 0.06 -7.82; Mo -6.69 0.06 -7.82; Mo 6.68 -0.16 7.85; Mo -6.69 -0.16 7.85; Mo 2.22 0.56 -10.44; Mo -2.23 0.56 -10.44; Mo 0.00 4.12 9.88; Mo 2.22 0.30 10.52; Mo -2.23 0.30 10.52; Mo 0.00 4.35 -9.86; Mo 4.45 -0.88 -9.85; Mo -4.46 -0.88 -9.85; Mo 4.45 -1.11 9.88; Mo -4.46 -1.11 9.88; Mo 0.00 1.74 11.21; Mo 0.00 2.01 -11.35; Mo 0.00 -3.48 11.21; Mo 0.00 -3.22 -11.35; Mo 2.22 -1.81 -11.65; Mo -2.23 -1.81 -11.65; Mo 2.22 -2.06 11.79; Mo -2.23 -2.06 11.79; Mo 4.45 1.74 11.21; Mo -4.46 1.74 11.21; Mo 2.22 3.42 -11.65; Mo -2.23 3.42 -11.65; Mo 4.45 2.01 -11.35; Mo -4.46 2.01 -11.35; Mo 6.68 0.56 -10.44; Mo -6.69 0.56 -10.44; Mo 2.22 3.17 11.79; Mo -2.23 3.17 11.79; Mo 6.68 0.30 10.52; Mo -6.69 0.30 10.51; Mo 0.00 -0.61 12.70; Mo 2.22 0.81 -12.96; Mo -2.23 0.81 -12.96; Mo 4.45 -0.61 12.70; Mo -4.46 -0.61 12.70; Mo 0.00 4.62 12.70; Mo 6.68 0.81 -12.96; Mo -6.69 0.81 -12.96"}, "run_times": ["relaxations with the learned potential PET-MAD, which propose the guest's sites, 3 runs (128 to 152 atoms): 47 to 219 s each on 16 vCPUs (AMD EPYC, Intel Xeon).", "r²SCAN relaxation, 14 runs (128 to 152 atoms): 177 to 1,056 s each on 8 vCPUs (AMD EPYC, Intel Xeon).", "r²SCAN single point, with a search for lower electronic states, in the DFT code, 10 runs (128 to 152 atoms): 340 to 2,670 s each on 16 vCPUs (AMD EPYC, Intel Xeon, Intel Xeon 6975P-C).", "r²SCAN single point, with a search for lower electronic states, in the DFT code (128 atoms): 34 s on one H100.", "PBEsol stresses of the perfect crystal, for its lattice, in the DFT code (1 atoms): 5 s on 16 vCPUs (AMD EPYC).", "PBEsol single point, with a search for lower electronic states, in the DFT code, 2 runs (128 to 152 atoms): 22 to 30 s each on one H100.", "PBEsol single point, with a search for lower electronic states, in the DFT code, 3 runs (128 to 152 atoms): 144 to 685 s each on 16 vCPUs (AMD EPYC, Intel Xeon).", "RPBE stresses of the perfect crystal, for its lattice, in the DFT code (1 atoms): 4 s on 16 vCPUs (AMD EPYC).", "RPBE single point, with a search for lower electronic states, in the DFT code (128 atoms): 16 s on one H100.", "RPBE single point, with a search for lower electronic states, in the DFT code, 4 runs (128 to 152 atoms): 100 to 1,304 s each on 16 vCPUs (AMD EPYC, AMD EPYC 9755, Intel Xeon).", "PBEsol single point, with a search for lower electronic states, in the DFT code, 2 runs (152 atoms): 20 to 30 s each on one H200.", "RPBE single point, with a search for lower electronic states, in the DFT code, 2 runs (152 atoms): 21 to 26 s each on one H200.", "r²SCAN relaxation (152 atoms): 21 s on one H200.", "r²SCAN relaxation, 4 runs (152 atoms): 404 to 606 s each on 16 vCPUs (AMD EPYC, Intel Xeon).", "r²SCAN single point, with a search for lower electronic states, in the DFT code (152 atoms): 59 s on one H200."]}